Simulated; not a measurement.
{"formula": "Al3AsTe3", "space_group": "Cm", "property": "Raman spectrum", "method": {"name": "harmonic modes at Γ, from force constants by displacements in r²SCAN+rVV10, and Born charges and Raman tensors by perturbation theory in r²SCAN, with Placzek's formula for a powder's areas at 532 nm and 300 K, off resonance", "program": "The DFT code, with our own scripts for the modes, their symmetries and their areas", "known_error": "In our tests on 40 insulators, half of 110 measured Raman lines were met within 1.4%, and nine in ten within 7%; the line of largest area was the one that is measured strongest in 8 of 10 crystals (whose spectra we took from memory), and no efficiency was set against a measured one."}, "notes": ["Strongest means of largest area. Widths aren't calculated, and a narrow line may stand taller.", "Only a few kinds of bond are examined in naming a mode's motion, so it may also stretch others.", "Stability away from Γ wasn't calculated.", "The values leave out spin–orbit coupling.", "The remaining notes are on the crystal's structure and ground state.", "Without spin–orbit coupling, a narrow gap in r²SCAN+rVV10 of a compound of Sb, Te, Hg or Tl can be too wide as well as too narrow."], "caution": "Some of these results are doubtful; see the notes after them.", "values": {"lines_allowed_by_symmetry": 18, "strongest_line_cm-1": 126, "strongest_line_percent_of_area": 37, "strongest_line_efficiency_1e-9_per_cm_per_sr": 3500, "total_efficiency_1e-9_per_cm_per_sr": 9300, "lines": [{"frequency_cm-1": 39, "symmetry": "A″", "area_percent_of_strongest": null, "kinetic_energy_and_motion": "Te 85%"}, {"frequency_cm-1": 55, "symmetry": "A′", "area_percent_of_strongest": 19, "kinetic_energy_and_motion": "Te 75%"}, {"frequency_cm-1": 65, "symmetry": "A″", "area_percent_of_strongest": 4, "kinetic_energy_and_motion": "Te 81%, Al 15%"}, {"frequency_cm-1": 83, "symmetry": "A″", "area_percent_of_strongest": 7, "kinetic_energy_and_motion": "As 46%, Te 31%, Al 23%"}, {"frequency_cm-1": 87, "symmetry": "A′", "area_percent_of_strongest": 46, "kinetic_energy_and_motion": "Te 81%"}, {"frequency_cm-1": 100, "symmetry": "A′", "area_percent_of_strongest": 56, "kinetic_energy_and_motion": "Te 82%"}, {"frequency_cm-1": 126, "symmetry": "A′", "area_percent_of_strongest": 100, "kinetic_energy_and_motion": "Te 93%"}, {"frequency_cm-1": 160, "symmetry": "A′", "area_percent_of_strongest": 2, "kinetic_energy_and_motion": "As 50%, Te 45%"}, {"frequency_cm-1": 172, "symmetry": "A′", "area_percent_of_strongest": 6, "kinetic_energy_and_motion": "As 49%, Te 44%"}, {"frequency_cm-1": 259, "symmetry": "A″", "area_percent_of_strongest": 2, "kinetic_energy_and_motion": "Al 84%, Te 16%; stretches Al–Te"}, {"frequency_cm-1": 271, "symmetry": "A′", "area_percent_of_strongest": 3, "kinetic_energy_and_motion": "Al 86%; stretches Al–Te"}, {"frequency_cm-1": 271, "symmetry": "A″", "area_percent_of_strongest": 1, "kinetic_energy_and_motion": "Al 84%; stretches Al–Te"}, {"frequency_cm-1": 309, "symmetry": "A″", "area_percent_of_strongest": 3, "kinetic_energy_and_motion": "Al 73%, As 26%; stretches Al–As"}, {"frequency_cm-1": 315, "symmetry": "A′", "area_percent_of_strongest": 2, "kinetic_energy_and_motion": "Al 80%, As 16%; stretches Al–As"}, {"frequency_cm-1": 328, "symmetry": "A′", "area_percent_of_strongest": "<1", "kinetic_energy_and_motion": "Al 83%; stretches Al–Te and Al–As"}, {"frequency_cm-1": 336, "symmetry": "A′", "area_percent_of_strongest": 1, "kinetic_energy_and_motion": "Al 89%; stretches Al–Te and Al–As"}, {"frequency_cm-1": 366, "symmetry": "A′", "area_percent_of_strongest": 4, "kinetic_energy_and_motion": "Al 91%; stretches Al–Te"}, {"frequency_cm-1": 382, "symmetry": "A′", "area_percent_of_strongest": 12, "kinetic_energy_and_motion": "Al 91%; stretches Al–Te"}], "optical_modes_by_where_symmetry_allows_them": {"Raman and infrared": "12A′ + 6A″"}, "mean_electronic_permittivity": 7.77}, "structure": {"cell": {"a": 13.712, "b": 4.106, "c": 7.215, "beta": 99.01}, "sites": [["Al", "2a", 0, 0, 0], ["Al", "2a", 0.2459, 0, 0.7811], ["Al", "2a", 0.4973, 0, 0.5325], ["As", "2a", 0.4299, 0, 0.8302], ["Te", "2a", 0.1869, 0, 0.0964], ["Te", "2a", 0.6904, 0, 0.554], ["Te", "2a", 0.9228, 0, 0.3243]], "relaxed_in": "r²SCAN+rVV10", "starting_structure": "a guess, made by putting other elements into a known structure and scaling its cell"}, "ground_state": {"method": "r²SCAN+rVV10", "program": "dft", "energy_above_hull_meV_per_atom": 23, "magnetic_order": "none"}, "notes_on_the_results": {"notes": ["Its lines under 50 cm⁻¹ aren't counted among the strongest, in the shares or in the efficiencies. They lie close to the laser's own line, and their areas go nearly as the inverse square of an unsure frequency. As calculated, and in percent of the strongest line above 50 cm⁻¹, the area is 30 at 39 cm⁻¹.", "In the vibration at 126 cm⁻¹, with the largest move of an atom taken as 0.1 Å, the first-order changes of length include +0.01 to +0.03 Å for Al–As (2.47 to 2.50 Å long, and changing most at 2.49) and 0.00 to +0.05 Å for Al–Te (2.53 to 2.71 Å long, and changing most at 2.66).", "For the three strongest lines above 50 cm⁻¹, the sites with at least 15% of the kinetic energy are: Te1 (48%) and Te2 (45%) in the A′ line at 126 cm⁻¹; Te3 (53%) and Te2 (28%) in the A′ line at 100 cm⁻¹; Te1 (43%), Te3 (19%) and Te2 (19%) in the A′ line at 87 cm⁻¹. An element's sites are numbered in the structure's order.", "With a least direct gap of only 0.95 eV in r²SCAN+rVV10, the Raman strengths are rough, and in our test a gap of 1.2 eV gave ZnO the wrong strongest line. They grow fast as a gap narrows, so any error in the gap shows in them, and a laser of 2.33 eV that is near the real gap, or above it, gives other strengths, by resonance.", "Polar modes are given at their transverse frequencies, with only the Raman area that is scattered within about 15 cm⁻¹ of those. Their longitudinal and oblique waves scatter at other frequencies, up to 392 cm⁻¹, and are left out of the lines, the total and the shares.", "The remaining notes are on the crystal's structure and ground state.", "Another structure of this formula, one built by analogy in space group Pmn2_1, lies 7 meV per atom below the crystal."]}, "run_times": {"this_property": ["r²SCAN+rVV10 finite-difference Γ-point phonons with their ground state (7 atoms, 128 k-points): 1.9 min on 16 vCPUs (Intel Xeon).", "r²SCAN DFPT permittivity and Born charges with their ground state (7 atoms, 128 k-points, 784-point k-mesh for the density and further k-points of its own for the field's response): 88 s on 16 vCPUs (AMD EPYC).", "r²SCAN DFPT Raman tensors and χ⁽²⁾ with their ground state (7 atoms, 48 k-points, 972-point k-mesh for the density and further k-points of its own for the field's response): 27 min on 16 vCPUs (Intel Xeon).", "Together these used 8.1 vCPU-hours."]}}